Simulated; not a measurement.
{"property": "how strain changes a point defect's energies", "host": "monoclinic HfO2", "formula": "HfO2", "defect": "C on a site of O paired with an interstitial Li", "symbol": "C_O–Li_i", "method": "Plane-wave PAW DFT, in a supercell of 144 sites with one k-point away from Γ, Gaussian smearing of 0.01 eV and no symmetry, at 0 K and without vibrations, dispersion or spin–orbit coupling. Each charge starts from its own lowest site, structure and spin, which a search of many sites, rebonded shapes and random moves had found in r²SCAN and HSE06, without strain and with an older build. HSE06 relaxed the atoms to 0.005 eV/Å without strain, and to 0.01 at each strain of the series. DD-r²SCAN and r²SCAN each moved the atoms again, without strain. Each method has its own lattice and elastic constants, and its cutoff's middle is 510 eV in HSE06, 570 eV in DD-r²SCAN and 570 eV in r²SCAN. DD-r²SCAN is a dielectric-dependent global hybrid on r²SCAN, whose 22.0% of exact exchange is the inverse of r²SCAN's optical permittivity. Each relaxed cell was searched for lower electronic states, with an open shell's net spin held. A strained one starts from the unstrained structure and magnetic order, so another form may come lower under strain. Dipoles come from the stress less the perfect supercell's, averaged over the defect's own symmetry. Charged formation energies have Kumagai and Oba's correction, with r²SCAN's static permittivity and its slope in the strain. Their dipoles take the band edge's own slope, in place of the program's estimated offset.", "known_error": "Against measurements, and as a share of their mean size, HSE06 missed the volumes of 12 dopants in Si, Ge, GaAs and diamond by 20% on average, the pressure shifts of 16 levels in Si, Ge, GaAs and InP by 19%, and the traceless dipoles of 6 defects in Si and diamond by 26%, with every clear sign right. Most of those levels' shifts are largely the band's own. No other host was checked, and so no oxide or nitride.", "definitions": "Strain and stress are positive in tension. The conventional cell's a lies along x and its b in the plane of x and y, and tensors are listed as xx, yy, zz, yz, xz and xy. The elastic dipole is minus the formation energy's slope in the strain, with the atoms' chemical potentials fixed. The relaxation volume is that energy's slope in the pressure, where 1 Å³ is 6.24 meV/GPa. It's the crystal's change of volume at a fixed number of sites. An atom's listed neighbours are only its nearest, and may leave out bonds that are over about a tenth longer. A charged defect's values depend on where its electrons go, and have the Fermi level tied to the valence band's top unless they name the conduction band. Where a strain splits either edge, dipoles and slopes take its mean, while the series takes the highest valence state and the lowest conduction one. Under biaxial strain the crystal is a film on the named plane with a free face, and under uniaxial stress a bar along the named direction with free sides, both by linear elasticity. The values hold only for the printed form and its copies under the host's symmetry. Any form on an unlike site or along an unlike bond wasn't strained, though it can lie close in energy and have slopes of the other sign.", "notes": ["By the search it can also take the charge +5 and +7, at which it wasn't strained.", "All the methods share a supercell and k-point that needn't have the host's symmetry. Where an unpaired electron has nearly equal orbitals to choose from, that can pick one or turn the dipole."], "host_crystal": {"space_group": "P2_1/c", "a_b_c_Å": {"HSE06": [5.127, 5.174, 5.302], "DD-r²SCAN": [5.102, 5.164, 5.274], "r²SCAN": [5.113, 5.182, 5.295]}, "β_in_HSE06_degrees": 99.6, "volume_per_atom_Å3": {"HSE06": 11.56, "DD-r²SCAN": 11.42, "r²SCAN": 11.53}, "bulk_modulus_GPa": {"HSE06": 209, "DD-r²SCAN": 202, "r²SCAN": 195}, "elastic_constants_in_HSE06_GPa": {"C11": 358, "C12": 180, "C13": 107, "C15": 45, "C22": 421, "C23": 174, "C25": -9, "C33": 305, "C35": 2, "C44": 97, "C46": -11, "C55": 101, "C66": 141}, "band_gap_eV": {"HSE06": 5.72, "DD-r²SCAN": 6.59, "r²SCAN": 4.59}, "gap_under_pressure_meV_per_GPa": {"HSE06": 0.4, "DD-r²SCAN": 7.8, "r²SCAN": 5.4}, "dipole_to_add_per_unit_charge_for_the_conduction_band_in_HSE06_eV": [0.9, 1.7, -2.1, 0.0, -2.7, 0.0]}, "states": [{"charge": 1, "net_spin_μB": 0, "structure_in_HSE06": {"point_group_within_0.1_Å": "1", "in_words": "One C has 1 O at 1.59 Å and 4 Hf at 2.13 to 2.34 Å, and lies 0.42 Å from a site of O, which in the perfect crystal has 4 neighbours at a mean 2.20 Å. One Li lies between the sites, with 2 O at 1.85 to 1.88 Å, 2 O at 2.08 to 2.09 Å and 1 Hf at 2.60 Å. The host's other largest moves are O by 0.53 Å and Hf by 0.35 Å.", "nearest_atoms_Å": ["C 0.81 -0.73 -0.28", "Li -0.81 0.72 0.30", "O -0.64 -0.99 -0.89", "O -1.59 -0.37 1.57", "O -2.01 2.15 0.49", "O 0.70 1.92 -0.49", "Hf -0.36 -1.96 1.01", "Hf 0.24 0.48 -2.07", "Hf 1.84 0.73 1.20", "Hf 2.22 -2.25 -1.36"]}, "Bader_charges_and_volumes_in_HSE06": "C -1.23 e and 12.7 Å³; Li +0.87 e and 2.6 Å³; the perfect host's Hf +2.77 e and 9.8 Å³; the perfect host's O -1.39 e and 12.5 Å³", "elastic_dipole_eV": {"HSE06": [3.2, 15.4, 18.4, -4.1, -4.7, 0.1], "DD-r²SCAN": [2.3, 16.1, 17.7, -4.1, -5.3, -0.4], "r²SCAN": [2.5, 15.7, 17.0, -3.9, -5.1, -0.4]}, "relaxation_volume_Å3": {"HSE06": 9.8, "DD-r²SCAN": 9.9, "r²SCAN": 9.9}, "relaxation_volume_with_the_Fermi_level_at_the_conduction_band_Å3": {"HSE06": 9.8, "DD-r²SCAN": 11.1, "r²SCAN": 10.8}, "slopes_of_the_formation_energy": {"meV_per_%_of_biaxial_strain": {"(0 0 1)": {"HSE06": -32, "DD-r²SCAN": -31, "r²SCAN": -37}}, "meV_per_%_of_strain_under_uniaxial_stress": {"[1 0 0]": {"HSE06": 28, "DD-r²SCAN": 27, "r²SCAN": 25}}}}, {"charge": 0, "net_spin_μB": 1, "structure_in_HSE06": {"point_group_within_0.04_Å": "1", "in_words": "One C has 1 Li at 2.10 Å and 4 Hf at 2.17 to 2.31 Å, and lies 0.15 Å from a site of O, which in the perfect crystal has 4 neighbours at a mean 2.20 Å. One Li lies between the sites, with 2 O at 1.82 to 1.90 Å, 1 O at 2.10 Å, 1 C at 2.10 Å and 2 Hf at 2.44 to 2.56 Å. The largest moments, in μB, are 0.54 on C and 0.14 on Hf.", "nearest_atoms_Å": ["C -0.92 -0.46 0.19", "Li 0.92 0.48 -0.17", "O 1.81 -0.97 -0.80", "O 1.23 1.55 -1.71", "O 1.31 -0.08 1.81", "Hf -0.55 1.04 1.70", "Hf -2.61 -1.59 1.12", "Hf 0.00 -2.08 -1.08", "Hf -2.19 0.53 -1.47", "Hf 3.07 0.52 -1.56"]}, "Bader_charges_and_volumes_in_HSE06": "C -1.68 e and 14.2 Å³; Li +0.86 e and 2.6 Å³", "elastic_dipole_eV": {"HSE06": [9.2, 8.8, 7.8, 2.7, -4.5, -3.4], "DD-r²SCAN": [9.9, 9.4, 8.3, 2.8, -4.8, -3.6], "r²SCAN": [9.3, 9.0, 7.6, 2.4, -4.5, -3.4]}, "relaxation_volume_Å3": {"HSE06": 7.1, "DD-r²SCAN": 8.1, "r²SCAN": 7.8}, "slopes_of_the_formation_energy": {"meV_per_%_of_biaxial_strain": {"(0 0 1)": {"HSE06": -125, "DD-r²SCAN": -128, "r²SCAN": -125}}, "meV_per_%_of_strain_under_uniaxial_stress": {"[1 0 0]": {"HSE06": -70, "DD-r²SCAN": -80, "r²SCAN": -74}}}}, {"charge": -1, "net_spin_μB": 0, "structure_in_HSE06": {"point_group_within_0.1_Å": "1", "in_words": "One C has 4 Hf at 2.13 to 2.18 Å and 1 Li at 2.13 Å, and lies on a site of O, which in the perfect crystal has 4 neighbours at a mean 2.20 Å. One Li lies between the sites, with 2 O at 1.81 to 1.89 Å, 1 C at 2.13 Å, 1 O at 2.15 Å and 2 Hf at 2.41 to 2.56 Å.", "nearest_atoms_Å": ["C -0.94 -0.46 0.18", "Li 0.94 0.48 -0.16", "O 1.85 -0.97 -0.75", "O 1.28 1.55 -1.69", "Hf -0.52 0.96 1.70", "O 1.37 -0.09 1.86", "Hf -2.52 -1.57 1.12", "Hf 0.01 -2.04 -0.98", "Hf -2.10 0.50 -1.40", "Hf 3.11 0.51 -1.51"]}, "Bader_charges_and_volumes_in_HSE06": "C -2.05 e and 14.6 Å³; Li +0.85 e and 2.6 Å³", "elastic_dipole_eV": {"HSE06": [14.5, 7.9, 8.2, 1.8, -5.2, -3.5], "DD-r²SCAN": [16.0, 8.2, 10.5, 1.8, -5.8, -3.6], "r²SCAN": [15.1, 7.7, 9.5, 1.6, -5.4, -3.5]}, "relaxation_volume_Å3": {"HSE06": 8.9, "DD-r²SCAN": 11.2, "r²SCAN": 10.7}, "relaxation_volume_with_the_Fermi_level_at_the_conduction_band_Å3": {"HSE06": 8.9, "DD-r²SCAN": 10.0, "r²SCAN": 9.8}, "slopes_of_the_formation_energy": {"meV_per_%_of_biaxial_strain": {"(0 0 1)": {"HSE06": -166, "DD-r²SCAN": -159, "r²SCAN": -155}}, "meV_per_%_of_strain_under_uniaxial_stress": {"[1 0 0]": {"HSE06": -129, "DD-r²SCAN": -150, "r²SCAN": -140}}}}], "levels": [{"transition": "(+1/0)", "above_the_valence_band_eV": {"HSE06": 2.65, "DD-r²SCAN": 2.9, "r²SCAN": 1.7}, "growth_of_its_distance_from_the_valence_band_meV_per_GPa": {"HSE06": -17, "DD-r²SCAN": -11, "r²SCAN": -13}, "growth_of_its_distance_from_the_conduction_band_meV_per_GPa": {"HSE06": 17, "DD-r²SCAN": 19, "r²SCAN": 19}}, {"transition": "(0/-1)", "above_the_valence_band_eV": {"HSE06": 2.82, "DD-r²SCAN": 3.4, "r²SCAN": 2.13}, "growth_of_its_distance_from_the_valence_band_meV_per_GPa": {"HSE06": 11, "DD-r²SCAN": 19, "r²SCAN": 18}, "growth_of_its_distance_from_the_conduction_band_meV_per_GPa": {"HSE06": -11, "DD-r²SCAN": -12, "r²SCAN": -12}}], "agreement_of_the_methods": "Each of the defect's volumes and slopes has 3 methods. Of the 15 that aren't close to zero, they agree on every sign, and their range is a median 12% of the largest size. They differ on the order of the charges' volumes.", "series_in_HSE06": {"hydrostatic_pressure": {"volume_change_%": [-1.5, 0.0, 1.5], "pressure_GPa": [3.05, 0.0, -3.16], "band_gap_eV": [5.732, 5.718, 5.723], "charge_+1": {"change_in_formation_energy_meV": [181, 0, -200], "the_same_at_the_conduction_band_meV": [195, 0, -195], "mean_distance_from_C_to_its_1_nearest_O_Å": [1.588, 1.588, 1.589], "mean_distance_from_Li_to_its_2_nearest_O_Å": [1.853, 1.86, 1.868]}, "charge_0": {"change_in_formation_energy_meV": [141, 0, -139], "mean_distance_from_C_to_its_1_nearest_Li_Å": [2.078, 2.098, 2.114], "mean_distance_from_Li_to_its_2_nearest_O_Å": [1.854, 1.861, 1.864]}, "charge_-1": {"change_in_formation_energy_meV": [192, 0, -163], "mean_distance_from_C_to_its_4_nearest_Hf_Å": [2.148, 2.158, 2.168], "mean_distance_from_Li_to_its_2_nearest_O_Å": [1.847, 1.85, 1.851]}, "(+1/0)_above_the_valence_band_eV": [2.61, 2.65, 2.711], "(0/-1)_above_the_valence_band_eV": [2.875, 2.824, 2.8]}, "biaxial_strain_on_(0 0 1)": {"strain_%": [-2.0, -1.0, 0.0, 1.0, 2.0], "stress_GPa": [-8.91, -4.41, 0.0, 4.24, 8.28], "volume_change_per_unit_strain": 1.08, "band_gap_eV": [5.882, 5.782, 5.718, 5.67, 5.63], "rise_of_the_valence_top_beyond_its_mean_slope_meV": [-37, -8, 0, -7, -28], "charge_+1": {"change_in_formation_energy_meV": [-4, 17, 0, -46, -121], "the_same_at_the_conduction_band_meV": [159, 80, 0, -94, -209], "mean_distance_from_C_to_its_1_nearest_O_Å": [1.593, 1.592, 1.588, 1.584, 1.572], "mean_distance_from_Li_to_its_2_nearest_O_Å": [1.853, 1.857, 1.86, 1.862, 1.858]}, "charge_0": {"change_in_formation_energy_meV": [222, 115, 0, -137, -299], "mean_distance_from_C_to_its_1_nearest_Li_Å": [2.063, 2.084, 2.098, 2.105, 2.107], "mean_distance_from_Li_to_its_2_nearest_O_Å": [1.855, 1.861, 1.861, 1.855, 1.849]}, "charge_-1": {"change_in_formation_energy_meV": [374, 175, 0, -158, -303], "mean_distance_from_C_to_its_4_nearest_Hf_Å": [2.149, 2.153, 2.158, 2.163, 2.169], "mean_distance_from_Li_to_its_2_nearest_O_Å": [1.836, 1.847, 1.85, 1.851, 1.848]}, "(+1/0)_above_the_valence_band_eV": [2.877, 2.748, 2.65, 2.559, 2.472], "(0/-1)_above_the_valence_band_eV": [2.976, 2.884, 2.824, 2.803, 2.82]}, "uniaxial_stress_along_[1 0 0]": {"strain_%": [-1.0, 0.0, 1.0], "stress_GPa": [-2.48, 0.0, 2.59], "volume_change_per_unit_strain": 0.49, "band_gap_eV": [5.737, 5.718, 5.7], "charge_+1": {"change_in_formation_energy_meV": [-28, 0, 26], "the_same_at_the_conduction_band_meV": [-9, 0, 8], "mean_distance_from_C_to_its_1_nearest_O_Å": [1.593, 1.588, 1.584], "mean_distance_from_Li_to_its_2_nearest_O_Å": [1.86, 1.86, 1.86]}, "charge_0": {"change_in_formation_energy_meV": [69, 0, -71], "mean_distance_from_C_to_its_1_nearest_Li_Å": [2.076, 2.098, 2.121], "mean_distance_from_Li_to_its_2_nearest_O_Å": [1.858, 1.861, 1.863]}, "charge_-1": {"change_in_formation_energy_meV": [133, 0, -126], "mean_distance_from_C_to_its_4_nearest_Hf_Å": [2.156, 2.158, 2.159], "mean_distance_from_Li_to_its_2_nearest_O_Å": [1.85, 1.85, 1.852]}, "(+1/0)_above_the_valence_band_eV": [2.748, 2.65, 2.553], "(0/-1)_above_the_valence_band_eV": [2.888, 2.824, 2.769]}}, "run_times": ["HSE06 relaxation and search for lower states of the perfect supercell, in the DFT code (144 atoms): 42 s on one H200.", "HSE06 relaxation and search for lower states, in the DFT code, 3 runs (145 atoms): 43 to 57 s each on one H100.", "HSE06 relaxations and searches for lower states under strain of the perfect supercell, in the DFT code, 2 runs (144 atoms): 76 to 92 s each on one H200.", "HSE06 relaxations and searches for lower states under strain of the perfect supercell, in the DFT code (144 atoms): 138 s on one H100.", "HSE06 relaxations and searches for lower states under strain, in the DFT code, 3 runs (145 atoms): 309 to 390 s each on one H100.", "DD-r²SCAN relaxation and search for lower states of the perfect supercell, in the DFT code (144 atoms): 56 s on one H200.", "DD-r²SCAN relaxation and search for lower states, in the DFT code, 3 runs (145 atoms): 57 to 65 s each on one H100.", "r²SCAN relaxation and search for lower states of the perfect supercell, in the DFT code (144 atoms): 178 s on 16 vCPUs (AMD EPYC).", "r²SCAN relaxation and search for lower states, in the DFT code, 3 runs (145 atoms): 194 to 414 s each on 16 vCPUs (AMD EPYC, Intel Xeon)."]}